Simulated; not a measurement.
{"series": "Diffusion of Nb in place of Al, with one Al vacancy, along grain boundaries of CoAl (CsCl type)", "what_changes": "the boundary", "about": "These values are gathered from the members' own records, and the series may have further members that aren't given here. A pair of members is compared in the methods that have both. The methods disagree on it if two put it in opposite orders, each by more than any stated margin, and it's otherwise too close to tell if one is within that margin. Signs are counted likewise. A percentage is null where the mean size is within the margin. Agreement between methods doesn't show that they're right.", "quantities": [{"quantity": "migration barrier in the easiest direction, in eV", "methods_and_checks": ["Each migration barrier counts from the lowest state in its own cell, so a boundary that binds the mover can have a higher one than the crystal and still carry more. A migration barrier leaves out the cost of forming the defect. Antisites weren't sought beside a guest, while one of the host's own defects stands for any small group that was found with that atom less or more. Too few measurements could be compared to pass or fail our migration barriers in conducting compounds. The mean error of r²SCAN was 1.56 eV for 3 loosely measured activation energies of guests in films of TiN (205% of their size, with all of ours too high). Such measurements disagree widely, and a film may have open gaps between its grains."], "members": [{"member": "Σ3 (112)[1-10] symmetric tilt boundary"}, {"member": "Σ5 (310)[001] symmetric tilt boundary"}]}, {"quantity": "segregation energy of the lowest state, in eV (negative where it's bound)", "methods_and_checks": ["Each migration barrier counts from the lowest state in its own cell, so a boundary that binds the mover can have a higher one than the crystal and still carry more. A migration barrier leaves out the cost of forming the defect. Antisites weren't sought beside a guest, while one of the host's own defects stands for any small group that was found with that atom less or more. Too few measurements could be compared to pass or fail our migration barriers in conducting compounds. The mean error of r²SCAN was 1.56 eV for 3 loosely measured activation energies of guests in films of TiN (205% of their size, with all of ours too high). Such measurements disagree widely, and a film may have open gaps between its grains. "], "members": [{"member": "Σ3 (112)[1-10] symmetric tilt boundary"}, {"member": "Σ5 (310)[001] symmetric tilt boundary"}]}, {"quantity": "migration barrier in the easiest direction less the perfect crystal's, in eV", "methods_and_checks": ["Each migration barrier counts from the lowest state in its own cell, so a boundary that binds the mover can have a higher one than the crystal and still carry more. A migration barrier leaves out the cost of forming the defect. Antisites weren't sought beside a guest, while one of the host's own defects stands for any small group that was found with that atom less or more. Too few measurements could be compared to pass or fail our migration barriers in conducting compounds. The mean error of r²SCAN was 1.56 eV for 3 loosely measured activation energies of guests in films of TiN (205% of their size, with all of ours too high). Such measurements disagree widely, and a film may have open gaps between its grains."], "members": [{"member": "Σ3 (112)[1-10] symmetric tilt boundary"}, {"member": "Σ5 (310)[001] symmetric tilt boundary"}]}, {"quantity": "activation energy of that mover's dilute flux in the easiest direction less the perfect crystal's, in eV (with the segregation energy counted)", "methods_and_checks": ["Each migration barrier counts from the lowest state in its own cell, so a boundary that binds the mover can have a higher one than the crystal and still carry more. A migration barrier leaves out the cost of forming the defect. Antisites weren't sought beside a guest, while one of the host's own defects stands for any small group that was found with that atom less or more. Too few measurements could be compared to pass or fail our migration barriers in conducting compounds. The mean error of r²SCAN was 1.56 eV for 3 loosely measured activation energies of guests in films of TiN (205% of their size, with all of ours too high). Such measurements disagree widely, and a film may have open gaps between its grains. "], "members": [{"member": "Σ3 (112)[1-10] symmetric tilt boundary"}, {"member": "Σ5 (310)[001] symmetric tilt boundary"}]}]}